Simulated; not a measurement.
{"material": "R-3m Bi(01-12) on P3₂21 SiO₂(01-11)", "family": "metals on semiconductors and insulators", "design": {"substrate": "SiO2", "film": "Bi", "fit": 1}, "method": "One abrupt interface between two stoichiometric slabs in vacuum, at 0 K, with the film strained to the substrate. Indices are on the axes of each space group's standard setting. Each crystal was relaxed beforehand in r²SCAN+rVV10 in VASP. The learned potential PET-MAD ranked its faces and endings, and with D3 chose the arrangement, and but for magnetic metals and some other magnets set the film's thinning and inner displacements and each slab's far face, which DFT holds as they are. r²SCAN+rVV10 in our DFT code (PAW, 480 eV, dipole correction) relaxed up to 6 Å on each side of the interface, and the same atoms of each slab alone, for up to three pairs of endings. The values are those of the pair with the highest work of separation less the cost of its two cuts, which is the potential's less what the bare slabs gain in DFT. Band edges are those of the unstrained bulk crystals in HSE06, plus any spin–orbit shift from r²SCAN in VASP, lined up by the atoms' potentials in each slab's middle, and followed to the interface along any field there.", "check_against_measurements": {"summary": "The barriers were compared with published measurements on 249 pairs, whatever face was measured and with a pair's two barriers related by its measured gap, and were 0.45 eV off for electrons and 0.53 for holes (root mean square), with the largest misses on wide gaps. Their differences between two substrates under one metal beat predicting none, though for electrons only narrowly without the gaps of over 5 eV, but those between two metals on one substrate didn't: they were 0.44 eV off against 0.38, though 70% of those measured at 0.2 eV or more had the right sign. The works were compared with those of 62 pairs, mostly from liquid drops on ceramics or glass and then raised by 28% (the median by which the solid metals' calculated surface energies exceed their liquids' measured surface tensions), and were 0.76 J/m² too high on average, most of all on nitrides, SiC and diamond, and their differences were worse than predicting none (1.04 against 0.54 J/m²). The dipole is unchecked. Where two metals' barriers were calculated to differ by 0.65 eV or more, the measured difference was typically a third of that, so a ranking of metals is the calculation's, and may not hold in real contacts. The 25 electron barriers that were calculated at 0.6 eV or less, with 1.5 eV or more for holes, were 0.5 eV too low on average. About a fifth of the library was added after this comparison: most of its magnets, ordered alloys and semimetals, every crystal of over 24 atoms, and those with Pr, Nd or a noble gas. Eleven electron barriers with those metals, seven of them Cr's, were then 0.77 eV off, or 0.43 without Cr on BN, which was 2.2 eV too low. Three more were stopped unfinished.", "properties": {"electron barrier": {"bar": "missed, with an error in a change of substrate of 0.63 eV, against a bar of 0.40 and 1.31 for predicting no change", "least_change_taken_as_resolved": "0.65 eV"}, "hole barrier": {"bar": "missed, with an error in a change of substrate of 0.80 eV, against a bar of 0.40 and 1.71 for predicting no change", "least_change_taken_as_resolved": "0.8 eV"}}, "failed": {"a barrier's change between two metals on one substrate": "an error of 0.44 eV, against a bar of 0.40 and 0.38 for predicting no change", "work of separation": "an error in a change of 1.04 J/m², against a bar of 0.45 and 0.54 for predicting no change"}}, "known_limit": "Against measurements of liquid metals on crystals with a gap, this method's works of separation did worse than predicting no change. They are those of ideal, clean faces, and can be many times the measured ones, above all on diamond, SiC and nitrides.", "warnings": ["So thin a slab of Bi(01-12) tends to pair its four planes into two bilayers, and then lacks the bulk's interior.", "Nothing tests how far the two crystals would react in time, or whether this interface could be grown. Other faces, endings or oxygen contents can give very different values."], "caution": "Some of these results are doubtful; see the notes after them.", "substrate": {"formula": "SiO2", "space_group": "P3_221", "lattice_lengths_A": [4.874, 4.874, 5.383], "face": "(01-11)", "cells_in_the_ending": 1, "outer_planes_before_relaxing": "O, SiO at 0.9 Å, SiO₂ at 1.3 Å, SiO at 1.7 Å", "on_the_relaxed_bare_face": "each element's outermost atom lies at a depth of 0.0 Å for O and 0.9 Å for Si", "hse06_gap_eV": 7.86, "r2scan_rvv10_gap_without_spin_orbit_coupling_eV": 6.59, "spin_orbit_coupling_included": false, "bare_ionisation_energy_eV": 9.22, "bare_electron_affinity_eV": 1.36}, "film": {"formula": "Bi", "space_group": "R-3m", "lattice_lengths_A": [4.524, 4.524, 12.052], "face": "(01-12)", "cells_in_the_ending": 1, "outer_planes_before_relaxing": "Bi₂, Bi₂ at 3.4 Å", "note": "The lattice lengths are the unstrained crystal's, and the bare levels the strained film's.", "bare_work_function_eV": 4.04}, "fit": "3 cells of Bi(01-12) on 2 of SiO₂(01-11), with [01-1-1] along [2-1-10], in 66.7 Å² and 132 atoms; the film is strained by +1.7% and +0.8% in the plane and −0.3% along its normal", "values": {"electron_barrier_eV": 3.72, "hole_barrier_eV": 4.14, "work_of_separation_J_per_m2": 0.27, "shortest_distance_across_A": 2.15, "interface_dipole_eV": -1.04}, "standard_errors": {"electron_barrier_eV": 0.15, "hole_barrier_eV": 0.15, "interface_dipole_eV": 0.15}, "definitions": {"electron_barrier_eV": "The substrate's conduction edge less the Fermi level.", "hole_barrier_eV": "The Fermi level less the substrate's valence edge.", "work_of_separation_J_per_m2": "The energy to part the interface into two relaxed slabs, with the film still strained.", "shortest_distance_across_A": "The shortest distance between an atom of the substrate and one of the film.", "interface_dipole_eV": "How far joining raises the film's levels against the substrate's, from where a common vacuum level puts them.", "standard_errors": "Rough allowances for tied endings, a field in a slab, charge in r²SCAN's bands or a semimetal's gap on the k-mesh. They aren't statistical, and leave out the method's own error."}, "search": ["the learned potential PET-MAD, with D3's dispersion, relaxed 32 placings, and has a work of separation of 0.15 J/m² for this one", "SiO₂ ends, before relaxing and in one cell of its face, in O, SiO at 0.9 Å, SiO₂ at 1.3 Å, SiO at 1.7 Å", "Bi ends, before relaxing and in one cell of its face, in Bi₂, Bi₂ at 3.4 Å"], "other_endings": [], "bonding": "shortest distance across 2.15 Å (Bi–O, the film's atom first); contacts within 1.17 times their covalent radii and 0.7 Å of both atoms' shortest: Bi–O 3.0 per nm² at 2.15–2.16 Å, Bi–Si 3.0 per nm² at 2.72–2.73 Å", "structure": {"cell_A": [[4.874, 0.0, 0.0], [0.0, 13.681, 0.0], [0.0, 0.0, 44.8]], "symbols": "O Si O O Si O O Si O O Si O O Si O O Si O O Si O O Si O O Si O O Si O O Si O O Si O O Si O O Si O O Si O O Si O O Si O O Si O O Si O O Si O O Si O O Si O O Si O O Si O O Si O O Si O O Si O O Si O O Si O O Si O O Si O O Si O O Si O O Si O O Si O O Si O Bi Bi Bi Bi Bi Bi Bi Bi Bi Bi Bi Bi Bi Bi Bi Bi Bi Bi Bi Bi Bi Bi Bi Bi", "substrate_atoms": 108, "positions_from_the_learned_potential_A": [[3.54, 5.48, 7.04], [3.81, 0.56, 9.01], [1.81, 3.47, 7.84], [4.76, 1.62, 8.31], [2.73, 4.82, 8.16], [2.3, 0.99, 8.85], [1.65, 5.86, 8.95], [1.31, 2.27, 8.73], [3.58, 4.31, 9.51], [1.1, 2.71, 10.29], [3.59, 4.7, 11.05], [4.15, 0.84, 10.96], [4.59, 5.97, 11.33], [0.17, 2.24, 11.48], [2.18, 5.14, 11.68], [4.02, 3.39, 11.91], [1.16, 6.33, 11.9], [1.11, 1.92, 12.73], [1.11, 6.65, 13.48], [1.13, 2.18, 14.33], [4.11, 5.11, 14.48], [2.09, 3.44, 14.65], [0.17, 6.4, 14.77], [4.53, 2.52, 14.88], [1.67, 0.85, 15.05], [3.57, 3.78, 15.2], [1.11, 6.16, 16.06], [3.54, 4.04, 16.8], [1.13, 6.42, 17.65], [1.67, 2.51, 17.8], [4.53, 0.84, 17.97], [2.61, 3.8, 18.09], [4.53, 6.76, 18.2], [1.67, 5.08, 18.37], [1.13, 1.18, 18.52], [3.54, 3.55, 19.38], [1.11, 1.44, 20.12], [3.58, 3.82, 20.97], [1.67, 6.76, 21.13], [4.53, 5.08, 21.29], [0.19, 1.21, 21.42], [2.1, 4.16, 21.53], [4.13, 2.5, 21.71], [1.13, 5.42, 21.85], [1.17, 1.0, 22.7], [1.1, 5.67, 23.45], [1.2, 1.24, 24.29], [4.14, 4.2, 24.63], [2.14, 2.51, 24.67], [0.27, 5.48, 24.82], [4.58, 1.57, 24.82], [4.18, 6.78, 25.05], [3.63, 2.81, 25.23], [1.28, 5.3, 26.05], [1.11, 12.32, 7.04], [1.37, 7.4, 9.01], [4.25, 10.31, 7.84], [2.32, 8.46, 8.31], [0.29, 11.66, 8.16], [4.74, 7.83, 8.85], [4.08, 12.7, 8.95], [3.75, 9.11, 8.73], [1.14, 11.15, 9.51], [3.54, 9.55, 10.29], [1.16, 11.54, 11.05], [1.71, 7.68, 10.96], [2.15, 12.81, 11.33], [2.61, 9.08, 11.48], [4.62, 11.98, 11.68], [1.58, 10.23, 11.91], [3.6, 13.17, 11.9], [3.54, 8.76, 12.73], [3.54, 13.49, 13.48], [3.57, 9.02, 14.33], [1.67, 11.96, 14.48], [4.53, 10.28, 14.65], [2.61, 13.24, 14.77], [2.09, 9.36, 14.88], [4.11, 7.69, 15.05], [1.13, 10.62, 15.2], [3.54, 13.0, 16.06], [1.11, 10.88, 16.8], [3.57, 13.26, 17.65], [4.11, 9.35, 17.8], [2.09, 7.68, 17.97], [0.17, 10.64, 18.09], [2.09, 13.6, 18.2], [4.11, 11.92, 18.37], [3.57, 8.02, 18.52], [1.11, 10.39, 19.38], [3.54, 8.28, 20.12], [1.14, 10.67, 20.97], [4.13, 13.6, 21.17], [2.1, 11.93, 21.28], [2.6, 8.04, 21.4], [4.54, 11.0, 21.53], [1.69, 9.34, 21.7], [3.57, 12.25, 21.86], [3.53, 7.79, 22.7], [3.51, 12.48, 23.45], [3.59, 8.07, 24.29], [1.67, 11.03, 24.66], [4.54, 9.35, 24.59], [2.69, 12.29, 24.82], [2.12, 8.41, 24.88], [1.75, 13.61, 25.05], [1.12, 9.64, 25.23], [3.71, 12.1, 26.02], [1.33, 0.76, 37.76], [3.35, 3.04, 37.73], [3.69, 3.04, 34.69], [0.87, 0.76, 34.7], [1.34, 5.31, 31.46], [3.31, 3.06, 31.43], [3.67, 2.8, 27.98], [0.97, 0.6, 28.18], [1.33, 5.32, 37.76], [3.35, 7.6, 37.73], [3.69, 7.6, 34.69], [0.87, 5.32, 34.7], [1.31, 9.89, 31.43], [3.35, 7.6, 31.19], [3.6, 7.43, 28.15], [0.8, 5.14, 28.15], [1.33, 9.88, 37.76], [3.35, 12.16, 37.73], [3.69, 12.16, 34.69], [0.87, 9.88, 34.7], [1.26, 0.76, 31.22], [3.28, 12.14, 31.45], [3.8, 11.98, 28.15], [0.9, 9.62, 27.97]], "relaxed_positions_A": [[3.54, 5.48, 7.04], [3.81, 0.56, 9.01], [1.81, 3.47, 7.84], [4.76, 1.62, 8.31], [2.73, 4.82, 8.16], [2.3, 0.99, 8.85], [1.65, 5.86, 8.95], [1.31, 2.27, 8.73], [3.58, 4.31, 9.51], [1.1, 2.71, 10.29], [3.59, 4.7, 11.05], [4.15, 0.84, 10.96], [4.59, 5.97, 11.33], [0.17, 2.24, 11.48], [2.18, 5.14, 11.68], [4.02, 3.39, 11.91], [1.16, 6.33, 11.9], [1.11, 1.92, 12.73], [1.11, 6.65, 13.48], [1.13, 2.18, 14.33], [4.11, 5.11, 14.48], [2.09, 3.44, 14.65], [0.17, 6.4, 14.77], [4.53, 2.52, 14.88], [1.67, 0.85, 15.05], [3.57, 3.78, 15.2], [1.11, 6.16, 16.06], [3.54, 4.04, 16.8], [1.13, 6.42, 17.65], [1.67, 2.51, 17.8], [4.53, 0.84, 17.97], [2.61, 3.8, 18.09], [4.53, 6.76, 18.2], [1.67, 5.08, 18.37], [1.13, 1.18, 18.52], [3.54, 3.55, 19.38], [1.11, 1.44, 20.12], [3.57, 3.82, 20.98], [1.66, 6.76, 21.1], [4.53, 5.09, 21.28], [0.19, 1.21, 21.43], [2.09, 4.16, 21.52], [4.13, 2.5, 21.7], [1.13, 5.42, 21.85], [1.17, 1.0, 22.7], [1.1, 5.7, 23.43], [1.21, 1.24, 24.3], [4.16, 4.2, 24.59], [2.16, 2.51, 24.67], [0.27, 5.48, 24.81], [4.59, 1.57, 24.82], [4.17, 6.77, 25.04], [3.64, 2.82, 25.25], [1.28, 5.3, 26.02], [1.11, 12.32, 7.04], [1.37, 7.4, 9.01], [4.25, 10.31, 7.84], [2.32, 8.46, 8.31], [0.29, 11.66, 8.16], [4.74, 7.83, 8.85], [4.08, 12.7, 8.95], [3.75, 9.11, 8.73], [1.14, 11.15, 9.51], [3.54, 9.55, 10.29], [1.16, 11.54, 11.05], [1.71, 7.68, 10.96], [2.15, 12.81, 11.33], [2.61, 9.08, 11.48], [4.62, 11.98, 11.68], [1.58, 10.23, 11.91], [3.6, 13.17, 11.9], [3.54, 8.76, 12.73], [3.54, 13.49, 13.48], [3.57, 9.02, 14.33], [1.67, 11.96, 14.48], [4.53, 10.28, 14.65], [2.61, 13.24, 14.77], [2.09, 9.36, 14.88], [4.11, 7.69, 15.05], [1.13, 10.62, 15.2], [3.54, 13.0, 16.06], [1.11, 10.88, 16.8], [3.57, 13.26, 17.65], [4.11, 9.35, 17.8], [2.09, 7.68, 17.97], [0.17, 10.64, 18.09], [2.09, 13.6, 18.2], [4.11, 11.92, 18.37], [3.57, 8.02, 18.52], [1.11, 10.39, 19.38], [3.54, 8.28, 20.12], [1.13, 10.67, 20.97], [4.13, 13.6, 21.15], [2.1, 11.93, 21.26], [2.6, 8.04, 21.41], [4.53, 11.0, 21.51], [1.68, 9.34, 21.7], [3.57, 12.26, 21.85], [3.52, 7.78, 22.71], [3.51, 12.49, 23.44], [3.58, 8.07, 24.3], [1.67, 11.03, 24.63], [4.55, 9.35, 24.56], [2.69, 12.29, 24.82], [2.12, 8.42, 24.89], [1.75, 13.6, 25.04], [1.11, 9.66, 25.25], [3.72, 12.08, 26.0], [1.35, 0.7, 37.76], [3.37, 2.99, 37.74], [3.72, 2.98, 34.69], [0.9, 0.7, 34.7], [1.34, 5.24, 31.48], [3.29, 2.98, 31.48], [3.68, 2.89, 27.97], [0.93, 0.64, 28.21], [1.35, 5.26, 37.76], [3.37, 7.55, 37.74], [3.72, 7.54, 34.69], [0.9, 5.26, 34.7], [1.34, 9.82, 31.48], [3.39, 7.53, 31.25], [3.65, 7.46, 28.18], [0.86, 5.18, 28.14], [1.35, 9.82, 37.76], [3.37, 12.11, 37.74], [3.72, 12.1, 34.69], [0.9, 9.82, 34.7], [1.23, 0.7, 31.27], [3.28, 12.07, 31.47], [3.76, 12.02, 28.15], [0.9, 9.7, 27.98]], "largest_force_eV_per_A": 0.048}, "notes_on_the_results": {"warnings": ["The slab of SiO₂ carries a field, by which its levels are put 1.02 eV higher at the interface than in its middle. The values are less sure for that.", "Alone, the slab of SiO₂ has states deep in its gap, as a face that isn't fully reconstructed does. Its bare levels, the dipole and the work may therefore be far from a real surface's, and so may the line-up where the crystals hardly bond.", "Bi has few states at its Fermi level, which its faces, strain or doping can therefore move, and it's calculated without spin–orbit coupling. On this k-mesh its slab shows a gap of 0.13 eV, within which that level is unsure, and the standard errors allow half of it.", "Alone, the slab of SiO₂ has rearranged, moving an atom of O by 1.9 Å. Its bare levels are that slab's, and the work is measured against it."]}, "run_times": ["structure search with the learned potential PET-MAD and D3 (132 atoms): 333 s on 16 vCPUs (Intel Xeon).", "r²SCAN+rVV10 potentials and edges of a bulk crystal in our DFT code (9 atoms): 8 s on 16 vCPUs (AMD EPYC).", "HSE06 band edges of a bulk crystal in our DFT code (9 atoms): 16 s on 16 vCPUs (AMD EPYC).", "r²SCAN+rVV10 relaxation of a slab in our DFT code, 3 runs (24 to 132 atoms): 32 to 609 s each on 16 vCPUs (Intel Xeon).", "r²SCAN+rVV10 single point of a slab in our DFT code (132 atoms): 2,058 s on 60 vCPUs (Intel Xeon).", "r²SCAN+rVV10 single point of a slab in our DFT code, 2 runs (24 to 108 atoms): 58 to 235 s each on 16 vCPUs (AMD EPYC)."]}